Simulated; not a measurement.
{"series": "Co clusters on graphene", "what_changes": "the number of atoms", "about": "These values are gathered from the members' own records, and the series may have further members that aren't given here. A pair of members is compared in the methods that have both. The methods disagree on it if two put it in opposite orders, each by more than any stated margin, and it's otherwise too close to tell if one is within that margin. Signs are counted likewise. A percentage is null where the mean size is within the margin. Agreement between methods doesn't show that they're right.", "quantities": [{"quantity": "heaped less flat, for the whole cluster (positive if flat is lower), in eV", "methods_and_checks": ["Slab DFT in our DFT code, on the lowest flat and heaped clusters that a search with learned potentials and DFT found. Each semilocal method relaxed those, and any hybrid's or VASP's values are single points. A positive binding is a gain. One that breaks or much stretches a bond of the slab counts as reacted, and is used only where no other was found, or where most clusters react. A cluster is heaped if an atom sits on top of others, or stands over 1.2 Å above one and clearly further from the slab, so an upright one counts. Any other is called flat, and can be tilted, puckered or even three-dimensional. Either may be a saddle. This method missed our own marks against measurements. In r²SCAN+rVV10, dimers' binding on metals had a median error of 47% (0.09 eV; always guessing the measured median gives 34%), too strong in 6 of 14, with the right sign in 10 of 11 changes over 0.1 eV. Lone atoms' binding, nearly all on metals, had a median error of 26% (0.53 eV; always guessing the measured median gives 15%), too strong in 21 of 26, with the right sign in 48 of 62 changes over 0.1 eV. Whether the flat cluster of six is the lower gave the observed wetting in 50 of 59 pairs, and wrongly said 'wets' in 9 and 'does not wet' in 0, while guessing that metals alone are wetted gets 50. No nitride, silica or passivated face was among these. The search can miss a form's lowest cluster, and the slab, its mesh or a sheet's cell can be too small. A search of twice the effort from another seed, on 25 random pairs whose surface mostly stays intact, ended over 0.1 eV lower for 8 of 129 structures and as much higher for 1 (by at most 1.2 eV, or 11% of that one's binding against free atoms). It found 6 forms that the first hadn't, and missed 3. With a denser mesh (and a metal one layer thicker) or a wider sheet, the binding per atom of 12 clusters of four against free atoms moved by at most 0.09 eV (2%). Heaped less flat moved by at most 0.11 eV (10% of its mean size), but for one case whose new search missed the lowest heap, by 2.0 eV."], "members": [{"member": "2 atoms", "r²SCAN+rVV10": -0.55, "PBEsol": -0.57, "rev-vdW-DF2": -0.6}, {"member": "3 atoms", "r²SCAN+rVV10": -0.5, "PBEsol": -0.62, "rev-vdW-DF2": -0.67}, {"member": "4 atoms", "r²SCAN+rVV10": -0.99, "PBEsol": -1.0, "rev-vdW-DF2": -1.0}, {"member": "5 atoms", "r²SCAN+rVV10": -1.43, "PBEsol": -0.85, "rev-vdW-DF2": -1.18}, {"member": "6 atoms", "r²SCAN+rVV10": -2.47, "PBEsol": -2.36, "rev-vdW-DF2": -2.43}], "agreement": {"margin": 0.05, "all methods": {"on_each_member's_sign": {"agree": 5, "disagree": 0}, "on_each_pair's_order": {"agree": 8, "disagree": 1, "too_close_to_tell": 1}}, "PBEsol against r²SCAN+rVV10": {"on_each_member's_sign": {"agree": 5, "disagree": 0}, "on_each_pair's_order": {"agree": 8, "disagree": 1, "too_close_to_tell": 1}, "mean_difference": 0.108, "mean_absolute_difference_as_percent_of_the_mean_size": 14.1, "mean_absolute_difference_in_changes_between_members_as_percent_of_their_mean_size": 31.7}, "rev-vdW-DF2 against r²SCAN+rVV10": {"on_each_member's_sign": {"agree": 5, "disagree": 0}, "on_each_pair's_order": {"agree": 9, "disagree": 0, "too_close_to_tell": 1}, "mean_difference": 0.012, "mean_absolute_difference_as_percent_of_the_mean_size": 8.8, "mean_absolute_difference_in_changes_between_members_as_percent_of_their_mean_size": 19.3}}}, {"quantity": "binding of the last atom, against a lone adatom, in eV", "methods_and_checks": ["Slab DFT in our DFT code, on the lowest flat and heaped clusters that a search with learned potentials and DFT found. Each semilocal method relaxed those, and any hybrid's or VASP's values are single points. A positive binding is a gain. One that breaks or much stretches a bond of the slab counts as reacted, and is used only where no other was found, or where most clusters react. A cluster is heaped if an atom sits on top of others, or stands over 1.2 Å above one and clearly further from the slab, so an upright one counts. Any other is called flat, and can be tilted, puckered or even three-dimensional. Either may be a saddle. This method missed our own marks against measurements. In r²SCAN+rVV10, dimers' binding on metals had a median error of 47% (0.09 eV; always guessing the measured median gives 34%), too strong in 6 of 14, with the right sign in 10 of 11 changes over 0.1 eV. Lone atoms' binding, nearly all on metals, had a median error of 26% (0.53 eV; always guessing the measured median gives 15%), too strong in 21 of 26, with the right sign in 48 of 62 changes over 0.1 eV. Whether the flat cluster of six is the lower gave the observed wetting in 50 of 59 pairs, and wrongly said 'wets' in 9 and 'does not wet' in 0, while guessing that metals alone are wetted gets 50. No nitride, silica or passivated face was among these. The search can miss a form's lowest cluster, and the slab, its mesh or a sheet's cell can be too small. A search of twice the effort from another seed, on 25 random pairs whose surface mostly stays intact, ended over 0.1 eV lower for 8 of 129 structures and as much higher for 1 (by at most 1.2 eV, or 11% of that one's binding against free atoms). It found 6 forms that the first hadn't, and missed 3. With a denser mesh (and a metal one layer thicker) or a wider sheet, the binding per atom of 12 clusters of four against free atoms moved by at most 0.09 eV (2%). Heaped less flat moved by at most 0.11 eV (10% of its mean size), but for one case whose new search missed the lowest heap, by 2.0 eV."], "members": [{"member": "2 atoms", "r²SCAN+rVV10": 1.87, "PBEsol": 1.3, "rev-vdW-DF2": 1.77}, {"member": "3 atoms", "r²SCAN+rVV10": 1.87, "PBEsol": 2.13, "rev-vdW-DF2": 1.96}, {"member": "4 atoms", "r²SCAN+rVV10": 1.97, "PBEsol": 2.08, "rev-vdW-DF2": 2.16}, {"member": "5 atoms", "r²SCAN+rVV10": 2.34, "PBEsol": 1.55, "rev-vdW-DF2": 1.87}, {"member": "6 atoms", "r²SCAN+rVV10": 2.76, "PBEsol": 3.18, "rev-vdW-DF2": 3.1}], "agreement": {"margin": 0.05, "all methods": {"on_each_member's_sign": {"agree": 5, "disagree": 0}, "on_each_pair's_order": {"agree": 6, "disagree": 2, "too_close_to_tell": 2}}, "PBEsol against r²SCAN+rVV10": {"on_each_member's_sign": {"agree": 5, "disagree": 0}, "on_each_pair's_order": {"agree": 6, "disagree": 2, "too_close_to_tell": 2}, "mean_difference": -0.114, "mean_absolute_difference_as_percent_of_the_mean_size": 19.9, "mean_absolute_difference_in_changes_between_members_as_percent_of_their_mean_size": 144.4}, "rev-vdW-DF2 against r²SCAN+rVV10": {"on_each_member's_sign": {"agree": 5, "disagree": 0}, "on_each_pair's_order": {"agree": 7, "disagree": 2, "too_close_to_tell": 1}, "mean_difference": 0.01, "mean_absolute_difference_as_percent_of_the_mean_size": 11.0, "mean_absolute_difference_in_changes_between_members_as_percent_of_their_mean_size": 84.9}}}, {"quantity": "energy per atom over the bulk metal, in eV", "methods_and_checks": ["Slab DFT in our DFT code, on the lowest flat and heaped clusters that a search with learned potentials and DFT found. Each semilocal method relaxed those, and any hybrid's or VASP's values are single points. A positive binding is a gain. One that breaks or much stretches a bond of the slab counts as reacted, and is used only where no other was found, or where most clusters react. A cluster is heaped if an atom sits on top of others, or stands over 1.2 Å above one and clearly further from the slab, so an upright one counts. Any other is called flat, and can be tilted, puckered or even three-dimensional. Either may be a saddle. This method missed our own marks against measurements. In r²SCAN+rVV10, dimers' binding on metals had a median error of 47% (0.09 eV; always guessing the measured median gives 34%), too strong in 6 of 14, with the right sign in 10 of 11 changes over 0.1 eV. Lone atoms' binding, nearly all on metals, had a median error of 26% (0.53 eV; always guessing the measured median gives 15%), too strong in 21 of 26, with the right sign in 48 of 62 changes over 0.1 eV. Whether the flat cluster of six is the lower gave the observed wetting in 50 of 59 pairs, and wrongly said 'wets' in 9 and 'does not wet' in 0, while guessing that metals alone are wetted gets 50. No nitride, silica or passivated face was among these. The search can miss a form's lowest cluster, and the slab, its mesh or a sheet's cell can be too small. A search of twice the effort from another seed, on 25 random pairs whose surface mostly stays intact, ended over 0.1 eV lower for 8 of 129 structures and as much higher for 1 (by at most 1.2 eV, or 11% of that one's binding against free atoms). It found 6 forms that the first hadn't, and missed 3. With a denser mesh (and a metal one layer thicker) or a wider sheet, the binding per atom of 12 clusters of four against free atoms moved by at most 0.09 eV (2%). Heaped less flat moved by at most 0.11 eV (10% of its mean size), but for one case whose new search missed the lowest heap, by 2.0 eV."], "members": [{"member": "2 atoms", "r²SCAN+rVV10": 3.15, "PBEsol": 3.41, "rev-vdW-DF2": 3.13}, {"member": "3 atoms", "r²SCAN+rVV10": 2.84, "PBEsol": 2.91, "rev-vdW-DF2": 2.77}, {"member": "4 atoms", "r²SCAN+rVV10": 2.66, "PBEsol": 2.68, "rev-vdW-DF2": 2.54}, {"member": "5 atoms", "r²SCAN+rVV10": 2.47, "PBEsol": 2.64, "rev-vdW-DF2": 2.46}, {"member": "6 atoms", "r²SCAN+rVV10": 2.28, "PBEsol": 2.35, "rev-vdW-DF2": 2.21}], "agreement": {"margin": 0.04, "all methods": {"on_each_member's_sign": {"agree": 5, "disagree": 0}, "on_each_pair's_order": {"agree": 9, "disagree": 0, "too_close_to_tell": 1}}, "PBEsol against r²SCAN+rVV10": {"on_each_member's_sign": {"agree": 5, "disagree": 0}, "on_each_pair's_order": {"agree": 9, "disagree": 0, "too_close_to_tell": 1}, "mean_difference": 0.118, "mean_absolute_difference_as_percent_of_the_mean_size": 4.4, "mean_absolute_difference_in_changes_between_members_as_percent_of_their_mean_size": 27.5}, "rev-vdW-DF2 against r²SCAN+rVV10": {"on_each_member's_sign": {"agree": 5, "disagree": 0}, "on_each_pair's_order": {"agree": 10, "disagree": 0}, "mean_difference": -0.058, "mean_absolute_difference_as_percent_of_the_mean_size": 2.2, "mean_absolute_difference_in_changes_between_members_as_percent_of_their_mean_size": 12.8}}}]}